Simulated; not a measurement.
{"material": "Fm-3m Pt(111) on P6₃/mmc BN(0001)", "family": "metals on semiconductors and insulators", "design": {"substrate": "BN", "film": "Pt", "fit": 1}, "method": "One abrupt interface between two stoichiometric slabs in vacuum, at 0 K, with the film strained to the substrate. Indices are on the axes of each space group's standard setting. Each crystal was relaxed beforehand in r²SCAN+rVV10 in VASP. The learned potential PET-MAD ranked its faces and endings, and with D3 chose the arrangement, and but for magnetic metals and some other magnets set the film's thinning and inner displacements and each slab's far face, which DFT holds as they are. r²SCAN+rVV10 in our DFT code (PAW, 480 eV, dipole correction) relaxed up to 6 Å on each side of the interface, and the same atoms of each slab alone, for up to three pairs of endings. The values are those of the pair with the highest work of separation less the cost of its two cuts, which is the potential's less what the bare slabs gain in DFT. Band edges are those of the unstrained bulk crystals in HSE06, plus any spin–orbit shift from r²SCAN in VASP, lined up by the atoms' potentials in each slab's middle, and followed to the interface along any field there.", "check_against_measurements": {"summary": "The barriers were compared with published measurements on 249 pairs, whatever face was measured and with a pair's two barriers related by its measured gap, and were 0.45 eV off for electrons and 0.53 for holes (root mean square), with the largest misses on wide gaps. Their differences between two substrates under one metal beat predicting none, though for electrons only narrowly without the gaps of over 5 eV, but those between two metals on one substrate didn't: they were 0.44 eV off against 0.38, though 70% of those measured at 0.2 eV or more had the right sign. The works were compared with those of 62 pairs, mostly from liquid drops on ceramics or glass and then raised by 28% (the median by which the solid metals' calculated surface energies exceed their liquids' measured surface tensions), and were 0.76 J/m² too high on average, most of all on nitrides, SiC and diamond, and their differences were worse than predicting none (1.04 against 0.54 J/m²). The dipole is unchecked. Where two metals' barriers were calculated to differ by 0.65 eV or more, the measured difference was typically a third of that, so a ranking of metals is the calculation's, and may not hold in real contacts. The 25 electron barriers that were calculated at 0.6 eV or less, with 1.5 eV or more for holes, were 0.5 eV too low on average. About a fifth of the library was added after this comparison: most of its magnets, ordered alloys and semimetals, every crystal of over 24 atoms, and those with Pr, Nd or a noble gas. Eleven electron barriers with those metals, seven of them Cr's, were then 0.77 eV off, or 0.43 without Cr on BN, which was 2.2 eV too low. Three more were stopped unfinished.", "properties": {"electron barrier": {"bar": "missed, with an error in a change of substrate of 0.63 eV, against a bar of 0.40 and 1.31 for predicting no change", "least_change_taken_as_resolved": "0.65 eV"}, "hole barrier": {"bar": "missed, with an error in a change of substrate of 0.80 eV, against a bar of 0.40 and 1.71 for predicting no change", "least_change_taken_as_resolved": "0.8 eV"}}, "failed": {"a barrier's change between two metals on one substrate": "an error of 0.44 eV, against a bar of 0.40 and 0.38 for predicting no change", "work of separation": "an error in a change of 1.04 J/m², against a bar of 0.45 and 0.54 for predicting no change"}}, "known_limit": "Against measurements of liquid metals on crystals with a gap, this method's works of separation did worse than predicting no change. They are those of ideal, clean faces, and can be many times the measured ones, above all on diamond, SiC and nitrides.", "warnings": ["Nothing tests how far the two crystals would react in time, or whether this interface could be grown. Other faces, endings or oxygen contents can give very different values."], "substrate": {"formula": "BN", "space_group": "P6_3/mmc", "lattice_lengths_A": [2.502, 2.502, 6.471], "face": "(0001)", "cells_in_the_ending": 1, "outer_planes_before_relaxing": "BN, BN at 3.2 Å", "on_the_relaxed_bare_face": "each element's outermost atom lies at a depth of 0.0 Å for B and 0.0 Å for N", "hse06_gap_eV": 5.52, "r2scan_rvv10_gap_without_spin_orbit_coupling_eV": 4.72, "spin_orbit_coupling_included": false, "bare_ionisation_energy_eV": 6.58, "bare_electron_affinity_eV": 1.07}, "film": {"formula": "Pt", "space_group": "Fm-3m", "lattice_lengths_A": [3.935, 3.935, 3.935], "face": "(111)", "cells_in_the_ending": 1, "outer_planes_before_relaxing": "Pt, Pt at 2.3 Å", "note": "The lattice lengths are the unstrained crystal's, and the bare levels the strained film's.", "bare_work_function_eV": 5.79}, "fit": "7 cells of Pt(111) on 9 of BN(0001), with [3-1-2] along [11-20], in 48.8 Å² and 150 atoms; the film is strained by +2.0% and +2.0% in the plane and −2.4% along its normal", "values": {"electron_barrier_eV": 3.75, "hole_barrier_eV": 1.77, "work_of_separation_J_per_m2": 0.59, "shortest_distance_across_A": 3.18, "interface_dipole_eV": 0.97}, "standard_errors": {}, "definitions": {"electron_barrier_eV": "The substrate's conduction edge less the Fermi level.", "hole_barrier_eV": "The Fermi level less the substrate's valence edge.", "work_of_separation_J_per_m2": "The energy to part the interface into two relaxed slabs, with the film still strained.", "shortest_distance_across_A": "The shortest distance between an atom of the substrate and one of the film.", "interface_dipole_eV": "How far joining raises the film's levels against the substrate's, from where a common vacuum level puts them."}, "search": ["the learned potential PET-MAD, with D3's dispersion, relaxed 32 placings, and has a work of separation of 0.62 J/m² for this one", "BN ends, before relaxing and in one cell of its face, in BN, BN at 3.2 Å"], "other_endings": [], "bonding": "shortest distance across 3.18 Å (Pt–N, the film's atom first); contacts within 1.17 times their covalent radii and 0.7 Å of both atoms' shortest: none", "structure": {"cell_A": [[7.507, 0.0, 0.0], [-3.753, 6.501, 0.0], [0.0, 0.0, 44.8]], "symbols": "B N B N B N B N B N B N B N B N B N B N B N B N B N B N B N B N B N B N B N B N B N B N B N B N B N B N B N B N B N B N B N B N B N B N B N B N B N B N B N B N B N B N B N B N B N B N B N B N B N B N B N B N B N B N Pt Pt Pt Pt Pt Pt Pt Pt Pt Pt Pt Pt Pt Pt Pt Pt Pt Pt Pt Pt Pt Pt Pt Pt Pt Pt Pt Pt Pt Pt Pt Pt Pt Pt Pt Pt Pt Pt Pt Pt Pt Pt", "substrate_atoms": 108, "positions_from_the_learned_potential_A": [[0.02, 1.44, 6.99], [1.27, 0.72, 6.99], [1.24, 0.71, 10.32], [-0.01, 1.44, 10.32], [0.0, 1.44, 13.68], [1.25, 0.72, 13.68], [1.25, 0.72, 16.92], [0.0, 1.44, 16.92], [0.0, 1.45, 20.27], [1.25, 0.73, 20.27], [1.25, 0.74, 23.59], [-0.0, 1.46, 23.57], [-1.23, 3.61, 6.99], [0.02, 2.89, 6.99], [-0.01, 2.88, 10.32], [-1.26, 3.6, 10.32], [-1.25, 3.61, 13.68], [0.0, 2.89, 13.68], [0.0, 2.89, 16.92], [-1.25, 3.61, 16.92], [-1.25, 3.62, 20.27], [0.0, 2.89, 20.27], [-0.0, 2.9, 23.58], [-1.25, 3.63, 23.57], [-2.49, 5.78, 6.99], [-1.23, 5.06, 6.99], [-1.26, 5.05, 10.32], [-2.51, 5.77, 10.32], [-2.5, 5.78, 13.68], [-1.25, 5.06, 13.68], [-1.25, 5.06, 16.92], [-2.5, 5.78, 16.92], [-2.5, 5.78, 20.27], [-1.25, 5.06, 20.27], [-1.25, 5.07, 23.59], [-2.5, 5.79, 23.59], [2.52, 1.44, 6.99], [3.77, 0.72, 6.99], [3.74, 0.71, 10.32], [2.49, 1.44, 10.32], [2.5, 1.44, 13.68], [3.75, 0.72, 13.68], [3.75, 0.72, 16.92], [2.5, 1.44, 16.92], [2.51, 1.45, 20.27], [3.76, 0.73, 20.27], [3.75, 0.74, 23.59], [2.5, 1.46, 23.58], [1.27, 3.61, 6.99], [2.52, 2.89, 6.99], [2.49, 2.88, 10.32], [1.24, 3.6, 10.32], [1.25, 3.61, 13.68], [2.5, 2.89, 13.68], [2.5, 2.89, 16.92], [1.25, 3.61, 16.92], [1.25, 3.62, 20.27], [2.51, 2.89, 20.27], [2.5, 2.91, 23.58], [1.25, 3.63, 23.55], [0.02, 5.78, 6.99], [1.27, 5.06, 6.99], [1.24, 5.05, 10.32], [-0.01, 5.77, 10.32], [0.0, 5.78, 13.68], [1.25, 5.06, 13.68], [1.25, 5.06, 16.92], [0.0, 5.78, 16.92], [0.0, 5.78, 20.27], [1.25, 5.06, 20.27], [1.25, 5.07, 23.58], [-0.0, 5.79, 23.57], [5.02, 1.44, 6.99], [6.27, 0.72, 6.99], [6.25, 0.71, 10.32], [4.99, 1.44, 10.32], [5.0, 1.44, 13.68], [6.26, 0.72, 13.68], [6.26, 0.72, 16.92], [5.0, 1.44, 16.92], [5.01, 1.45, 20.27], [6.26, 0.73, 20.27], [6.25, 0.74, 23.59], [5.0, 1.46, 23.57], [3.77, 3.61, 6.99], [5.02, 2.89, 6.99], [5.0, 2.88, 10.32], [3.74, 3.6, 10.32], [3.75, 3.61, 13.68], [5.0, 2.89, 13.68], [5.0, 2.89, 16.92], [3.75, 3.61, 16.92], [3.76, 3.62, 20.27], [5.01, 2.89, 20.27], [5.0, 2.9, 23.59], [3.75, 3.63, 23.57], [2.52, 5.78, 6.99], [3.77, 5.06, 6.99], [3.74, 5.05, 10.32], [2.49, 5.77, 10.32], [2.5, 5.78, 13.68], [3.75, 5.06, 13.68], [3.75, 5.06, 16.92], [2.5, 5.78, 16.92], [2.51, 5.78, 20.27], [3.76, 5.06, 20.27], [3.75, 5.07, 23.59], [2.5, 5.79, 23.57], [4.06, 4.56, 37.81], [-1.84, 4.25, 35.58], [2.45, 4.87, 33.38], [4.06, 4.56, 31.19], [-1.85, 4.25, 29.0], [-2.38, 5.8, 26.77], [1.37, 3.63, 37.81], [2.99, 3.32, 35.58], [-0.23, 3.94, 33.38], [1.38, 3.63, 31.19], [2.98, 3.32, 29.0], [2.45, 4.88, 26.78], [3.52, 1.77, 37.81], [5.13, 1.46, 35.58], [1.91, 2.08, 33.38], [3.52, 1.77, 31.18], [5.13, 1.46, 28.99], [4.59, 3.02, 26.76], [-1.31, 2.7, 37.81], [0.3, 2.39, 35.58], [4.6, 3.01, 33.38], [-1.31, 2.7, 31.19], [0.31, 2.39, 29.0], [-0.24, 3.94, 26.78], [0.84, 0.84, 37.81], [2.45, 0.53, 35.58], [6.74, 1.15, 33.38], [0.84, 0.84, 31.19], [2.45, 0.53, 29.0], [1.92, 2.09, 26.77], [-0.77, 5.49, 37.81], [0.84, 5.18, 35.58], [-2.38, 5.79, 33.38], [-0.77, 5.48, 31.19], [0.84, 5.18, 29.0], [4.06, 0.23, 26.76], [1.91, 6.42, 37.81], [3.52, 6.11, 35.58], [4.06, 0.22, 33.38], [1.91, 6.42, 31.19], [3.52, 6.11, 29.0], [6.74, 1.16, 26.76]], "relaxed_positions_A": [[0.02, 1.44, 6.99], [1.27, 0.72, 6.99], [1.24, 0.71, 10.32], [-0.01, 1.44, 10.32], [0.0, 1.44, 13.68], [1.25, 0.72, 13.68], [1.25, 0.72, 16.92], [0.0, 1.44, 16.92], [0.0, 1.45, 20.26], [1.25, 0.73, 20.26], [1.25, 0.74, 23.57], [-0.0, 1.46, 23.55], [-1.23, 3.61, 6.99], [0.02, 2.89, 6.99], [-0.01, 2.88, 10.32], [-1.26, 3.6, 10.32], [-1.25, 3.61, 13.68], [0.0, 2.89, 13.68], [0.0, 2.89, 16.92], [-1.25, 3.61, 16.92], [-1.25, 3.62, 20.26], [0.0, 2.89, 20.26], [-0.0, 2.9, 23.55], [-1.25, 3.63, 23.54], [-2.49, 5.78, 6.99], [-1.23, 5.06, 6.99], [-1.26, 5.05, 10.32], [-2.51, 5.77, 10.32], [-2.5, 5.78, 13.68], [-1.25, 5.06, 13.68], [-1.25, 5.06, 16.92], [-2.5, 5.78, 16.92], [-2.5, 5.78, 20.26], [-1.25, 5.06, 20.26], [-1.25, 5.07, 23.56], [-2.5, 5.79, 23.58], [2.52, 1.44, 6.99], [3.77, 0.72, 6.99], [3.74, 0.71, 10.32], [2.49, 1.44, 10.32], [2.5, 1.44, 13.68], [3.75, 0.72, 13.68], [3.75, 0.72, 16.92], [2.5, 1.44, 16.92], [2.51, 1.45, 20.26], [3.76, 0.73, 20.26], [3.75, 0.74, 23.55], [2.5, 1.46, 23.55], [1.27, 3.61, 6.99], [2.52, 2.89, 6.99], [2.49, 2.88, 10.32], [1.24, 3.6, 10.32], [1.25, 3.61, 13.68], [2.5, 2.89, 13.68], [2.5, 2.89, 16.92], [1.25, 3.61, 16.92], [1.25, 3.62, 20.26], [2.51, 2.89, 20.26], [2.5, 2.9, 23.55], [1.25, 3.63, 23.53], [0.02, 5.78, 6.99], [1.27, 5.06, 6.99], [1.24, 5.05, 10.32], [-0.01, 5.77, 10.32], [0.0, 5.78, 13.68], [1.25, 5.06, 13.68], [1.25, 5.06, 16.92], [0.0, 5.78, 16.92], [0.0, 5.78, 20.26], [1.25, 5.06, 20.26], [1.25, 5.07, 23.54], [-0.0, 5.79, 23.54], [5.02, 1.44, 6.99], [6.27, 0.72, 6.99], [6.25, 0.71, 10.32], [4.99, 1.44, 10.32], [5.0, 1.44, 13.68], [6.26, 0.72, 13.68], [6.26, 0.72, 16.92], [5.0, 1.44, 16.92], [5.01, 1.45, 20.26], [6.26, 0.73, 20.26], [6.25, 0.74, 23.56], [5.0, 1.46, 23.54], [3.77, 3.61, 6.99], [5.02, 2.89, 6.99], [5.0, 2.88, 10.32], [3.74, 3.6, 10.32], [3.75, 3.61, 13.68], [5.0, 2.89, 13.68], [5.0, 2.89, 16.92], [3.75, 3.61, 16.92], [3.76, 3.62, 20.26], [5.01, 2.89, 20.26], [5.0, 2.9, 23.55], [3.75, 3.63, 23.54], [2.52, 5.78, 6.99], [3.77, 5.06, 6.99], [3.74, 5.05, 10.32], [2.49, 5.77, 10.32], [2.5, 5.78, 13.68], [3.75, 5.06, 13.68], [3.75, 5.06, 16.92], [2.5, 5.78, 16.92], [2.51, 5.78, 20.26], [3.76, 5.06, 20.26], [3.75, 5.07, 23.56], [2.5, 5.79, 23.55], [4.05, 4.56, 37.79], [-1.84, 4.25, 35.56], [2.45, 4.87, 33.36], [4.05, 4.56, 31.19], [-1.84, 4.25, 29.01], [-2.38, 5.8, 26.76], [1.37, 3.63, 37.79], [2.98, 3.32, 35.56], [-0.23, 3.94, 33.36], [1.37, 3.63, 31.19], [2.98, 3.32, 29.01], [2.45, 4.87, 26.77], [3.52, 1.77, 37.79], [5.13, 1.46, 35.56], [1.91, 2.08, 33.36], [3.52, 1.77, 31.18], [5.13, 1.46, 29.0], [4.59, 3.01, 26.77], [-1.31, 2.7, 37.79], [0.3, 2.39, 35.56], [4.59, 3.01, 33.36], [-1.31, 2.7, 31.18], [0.31, 2.39, 29.01], [-0.23, 3.94, 26.77], [0.83, 0.85, 37.79], [2.45, 0.53, 35.56], [6.74, 1.15, 33.36], [0.84, 0.85, 31.19], [2.45, 0.53, 29.0], [1.91, 2.08, 26.77], [-0.77, 5.49, 37.79], [0.84, 5.18, 35.56], [-2.38, 5.8, 33.36], [-0.77, 5.49, 31.19], [0.84, 5.18, 29.01], [4.06, 0.23, 26.77], [1.91, 6.42, 37.79], [3.52, 6.11, 35.56], [4.06, 0.22, 33.36], [1.91, 6.42, 31.19], [3.52, 6.11, 29.01], [6.73, 1.15, 26.76]], "largest_force_eV_per_A": 0.02}, "run_times": ["structure search with the learned potential PET-MAD and D3 (150 atoms): 691 s on 16 vCPUs (AMD EPYC).", "r²SCAN+rVV10 potentials and edges of a bulk crystal in our DFT code (4 atoms): 3 s on 16 vCPUs (AMD EPYC).", "HSE06 band edges of a bulk crystal in our DFT code (4 atoms): 4 s on 16 vCPUs (AMD EPYC).", "r²SCAN+rVV10 relaxation of a slab in our DFT code, 3 runs (42 to 150 atoms): 44 to 334 s each on 16 vCPUs (AMD EPYC, Intel Xeon).", "r²SCAN+rVV10 single point of a slab in our DFT code, 3 runs (42 to 150 atoms): 63 to 420 s each on 16 vCPUs (AMD EPYC)."]}